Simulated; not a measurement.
{"material": "I-42d CuGaSe₂(110) on P2₁/c Ba₂TiO₄(10-1)", "family": "junctions of semiconductors and insulators", "design": {"substrate": "Ba2TiO4", "film": "CuGaSe2", "fit": 1}, "method": "One abrupt interface between two stoichiometric slabs in vacuum, at 0 K, with the film strained to the substrate. Indices are on the axes of each space group's standard setting. Each crystal was relaxed beforehand in r²SCAN+rVV10 in VASP. The learned potential PET-MAD ranked its faces and endings, and with D3 chose the arrangement, and but for magnetic metals and some other magnets set the film's thinning and inner displacements and each slab's far face, which DFT holds as they are. r²SCAN+rVV10 in our DFT code (PAW, 480 eV, dipole correction) relaxed up to 6 Å on each side of the interface, and the same atoms of each slab alone, for up to three pairs of endings. The values are those of the pair with the highest work of separation less the cost of its two cuts, which is the potential's less what the bare slabs gain in DFT. Band edges are those of the unstrained bulk crystals in HSE06, plus any spin–orbit shift from r²SCAN in VASP, lined up by the atoms' potentials in each slab's middle, and followed to the interface along any field there.", "check_against_measurements": {"summary": "The valence offsets were compared with published measurements on 103 pairs, whatever face was measured, and the conduction offsets on 40, many of them derived from measured gaps. They were 0.91 and 0.93 eV off (root mean square). Half of the valence offsets were within 0.38 eV, but 19 missed by over 1 eV, and the worst by 3.9 eV. Sorted afterwards, those with a face that is said to be made neutral by a partly filled plane, or with a warning of a field, did no better than predicting no change, and those with a gap of over 6 eV were about 1.2 eV off. The work and the dipole are unchecked. About a fifth of the library was added after this comparison: most of its magnets, ordered alloys and semimetals, every crystal of over 24 atoms, and those with Pr, Nd or a noble gas.", "properties": {"valence offset": {"bar": "missed, with a mean error in a change of 0.92 eV, against a bar of 0.35 and 1.76 for predicting no change", "least_change_taken_as_resolved": "0.95 eV"}, "conduction offset": {"bar": "missed, with a mean error in a change of 0.70 eV, against a bar of 0.35 and 1.42 for predicting no change", "least_change_taken_as_resolved": "0.95 eV"}}}, "known_limit": "Our DFT code often warns that a k-mesh, which is shifted off Γ, lacks the crystal's symmetry. For 107 bulk crystals with that warning, the HSE06 gaps were within 0.1 eV of VASP's. Its effect on the slabs is untested.", "warnings": ["Only those faces of Ba₂TiO₄ that have small cells were tried, so it may have one of lower energy.", "Nothing tests how far the two crystals would react in time, or whether this interface could be grown. Other faces, endings or oxygen contents can give very different values."], "caution": "Some of these results are doubtful; see the notes after them.", "substrate": {"formula": "Ba2TiO4", "space_group": "P2_1/c", "lattice_lengths_A": [6.095, 7.654, 11.82], "face": "(10-1)", "cells_in_the_ending": 1, "outer_planes_before_relaxing": "O₂, O₂ at 1.2 Å, Ba₄Ti₂ at 1.5 Å, O₂ at 1.8 Å (the cut goes through a plane of O₄, and leaves it partly filled, with O₂)", "on_the_relaxed_bare_face": "each element's outermost atom lies at a depth of 0.0 Å for O, 0.5 Å for Ba and 1.1 Å for Ti", "hse06_gap_eV": 5.76, "r2scan_rvv10_gap_without_spin_orbit_coupling_eV": 4.77, "spin_orbit_coupling_included": true, "bare_ionisation_energy_eV": 6.07, "bare_electron_affinity_eV": 0.3}, "film": {"formula": "CuGaSe2", "space_group": "I-42d", "lattice_lengths_A": [5.594, 5.594, 11.04], "face": "(110)", "cells_in_the_ending": 1, "outer_planes_before_relaxing": "CuGaSe₂, CuGaSe₂ at 2.0 Å", "on_the_relaxed_bare_face": "each element's outermost atom lies at a depth of 0.0 Å for Se, 1.0 Å for Ga and 1.1 Å for Cu", "note": "The lattice lengths are the unstrained crystal's, and the bare levels the strained film's.", "hse06_gap_eV": 1.36, "r2scan_rvv10_gap_without_spin_orbit_coupling_eV": 0.59, "spin_orbit_coupling_included": true, "bare_ionisation_energy_eV": 5.57, "bare_electron_affinity_eV": 4.21}, "fit": "2 cells of CuGaSe₂(110) on 1 of Ba₂TiO₄(10-1), with [1-10] along [010], in 80.3 Å² and 180 atoms; the film is strained by −3.3% and −4.9% in the plane and +3.7% along its normal", "values": {"valence_offset_eV": 3.05, "conduction_offset_eV": -1.35, "work_of_separation_J_per_m2": 0.98, "shortest_distance_across_A": 1.84, "interface_dipole_eV": 2.56, "alignment": "straddling (type I), with the lower conduction edge in CuGaSe₂ and the higher valence edge in CuGaSe₂"}, "standard_errors": {}, "definitions": {"valence_offset_eV": "The film's valence edge less the substrate's.", "conduction_offset_eV": "The film's conduction edge less the substrate's.", "work_of_separation_J_per_m2": "The energy to part the interface into two relaxed slabs, with the film still strained.", "shortest_distance_across_A": "The shortest distance between an atom of the substrate and one of the film.", "interface_dipole_eV": "How far joining raises the film's levels against the substrate's, from where a common vacuum level puts them."}, "search": ["the learned potential PET-MAD, with D3's dispersion, relaxed 32 placings, and has a work of separation of 1.00 J/m² for this one", "Ba₂TiO₄ ends, before relaxing and in one cell of its face, in O₂, O₂ at 1.2 Å, Ba₄Ti₂ at 1.5 Å, O₂ at 1.8 Å (the cut goes through a plane of O₄, and leaves it partly filled, with O₂)", "CuGaSe₂ ends, before relaxing and in one cell of its face, in CuGaSe₂, CuGaSe₂ at 2.0 Å"], "other_endings": [], "bonding": "shortest distance across 1.84 Å (Ga–O, the film's atom first); contacts within 1.17 times their covalent radii and 0.7 Å of both atoms' shortest: Ga–O 2.5 per nm² at 1.84 Å, Se–Ba 7.5 per nm² at 3.24–3.59 Å, Cu–Ba 1.2 per nm² at 3.68 Å", "structure": {"cell_A": [[7.654, 0.0, 0.0], [0.0, 10.497, 0.0], [0.0, 0.0, 56.0]], "symbols": "O O O O Ba Ba Ti Ti Ba Ba O O O O O O O O Ba Ba Ti Ti Ba Ba O O O O O O O O Ba Ba Ti Ti Ba Ba O O O O O O O O Ba Ba Ti Ti Ba Ba O O O O O O O O Ba Ba Ti Ti Ba Ba O O O O O O O O Ba Ba Ti Ti Ba Ba O O O O Se Cu Ga Se Se Cu Ga Se Se Cu Ga Se Se Cu Ga Se Se Cu Ga Se Se Cu Ga Se Se Cu Ga Se Se Cu Ga Se Se Cu Ga Se Se Cu Ga Se Se Cu Ga Se Se Cu Ga Se Se Cu Ga Se Se Cu Ga Se Se Cu Ga Se Se Cu Ga Se Se Cu Ga Se Se Cu Ga Se Se Cu Ga Se Se Cu Ga Se Se Cu Ga Se Se Cu Ga Se Se Cu Ga Se Se Cu Ga Se", "substrate_atoms": 84, "positions_from_the_learned_potential_A": [[0.94, 0.41, 6.83], [4.83, 2.4, 6.94], [5.27, 5.27, 7.95], [3.7, 9.78, 7.55], [3.8, 7.31, 8.24], [6.05, 0.28, 7.77], [5.72, 3.52, 8.03], [1.97, 10.09, 8.04], [2.19, 2.6, 7.3], [0.02, 6.22, 8.47], [7.55, 3.46, 7.98], [1.31, 8.5, 8.61], [1.93, 0.83, 9.41], [5.3, 2.92, 9.7], [2.4, 5.77, 9.67], [5.89, 7.61, 9.73], [6.22, 10.44, 10.58], [7.56, 5.06, 10.89], [0.02, 2.29, 10.87], [4.98, 5.15, 11.04], [5.53, 8.81, 11.05], [1.67, 5.25, 11.24], [1.2, 8.9, 11.24], [3.81, 1.31, 11.25], [3.76, 8.92, 11.25], [2.44, 3.67, 11.68], [2.03, 6.48, 12.53], [6.31, 8.31, 12.63], [1.34, 0.73, 12.67], [5.62, 2.57, 12.76], [5.21, 5.36, 13.7], [3.91, 0.06, 13.96], [3.83, 7.77, 14.02], [6.45, 0.15, 14.07], [5.97, 3.74, 14.11], [2.14, 0.24, 14.23], [2.62, 3.82, 14.27], [0.0, 6.7, 14.31], [0.08, 3.91, 14.38], [1.38, 9.12, 14.63], [1.79, 1.41, 15.57], [5.17, 3.25, 15.67], [2.49, 6.16, 15.71], [5.86, 8.0, 15.81], [6.27, 0.29, 16.75], [7.57, 5.49, 17.0], [7.65, 2.7, 17.07], [5.03, 5.58, 17.11], [5.51, 9.17, 17.15], [1.69, 5.67, 17.27], [1.21, 9.25, 17.31], [3.82, 1.64, 17.36], [3.74, 9.34, 17.42], [2.44, 4.05, 17.68], [2.03, 6.84, 18.62], [6.31, 8.68, 18.72], [1.34, 1.09, 18.75], [5.62, 2.93, 18.85], [5.22, 5.75, 19.8], [3.88, 0.5, 20.13], [3.92, 8.12, 20.12], [6.45, 0.54, 20.07], [6.0, 4.13, 20.18], [2.09, 0.47, 20.29], [2.69, 4.28, 20.26], [0.04, 7.08, 20.4], [0.11, 4.34, 20.37], [1.54, 9.25, 20.44], [1.52, 1.19, 21.86], [5.28, 3.68, 21.79], [2.49, 6.68, 22.16], [6.09, 8.42, 22.19], [5.99, 0.79, 22.51], [0.11, 5.51, 23.55], [7.52, 2.84, 23.12], [5.33, 6.05, 23.27], [5.7, 9.75, 23.39], [1.91, 5.5, 23.44], [1.55, 9.2, 23.28], [3.73, 1.99, 23.19], [3.95, 9.85, 23.7], [2.13, 3.92, 22.66], [3.32, 5.2, 24.7], [7.06, 9.89, 24.72], [3.32, 10.03, 48.77], [1.49, 3.69, 48.1], [5.1, 3.77, 48.18], [3.26, 4.69, 49.17], [5.17, 7.18, 46.61], [3.34, 5.58, 46.95], [3.38, 0.69, 46.68], [1.54, 7.24, 46.62], [3.32, 4.62, 44.68], [5.23, 3.23, 44.59], [1.39, 3.24, 44.61], [3.3, 9.89, 44.62], [1.38, 7.23, 42.59], [3.32, 0.58, 42.58], [3.32, 5.86, 42.58], [5.26, 7.23, 42.57], [3.34, 9.86, 40.53], [1.41, 3.21, 40.52], [5.23, 3.24, 40.53], [3.3, 4.61, 40.52], [5.21, 7.23, 38.48], [3.32, 5.83, 38.48], [3.32, 0.61, 38.48], [1.43, 7.23, 38.47], [3.34, 4.61, 36.43], [5.24, 3.21, 36.42], [1.41, 3.24, 36.42], [3.3, 9.86, 36.42], [1.38, 7.23, 34.38], [3.32, 0.58, 34.37], [3.32, 5.86, 34.37], [5.26, 7.23, 34.37], [3.34, 9.86, 32.33], [1.41, 3.21, 32.32], [5.23, 3.24, 32.32], [3.3, 4.61, 32.31], [5.23, 7.21, 30.29], [3.32, 5.82, 30.27], [3.32, 0.62, 30.29], [1.44, 7.24, 30.26], [3.36, 4.61, 28.23], [5.17, 3.06, 28.11], [1.44, 3.23, 28.12], [3.28, 9.86, 28.26], [1.46, 7.46, 25.99], [7.28, 6.33, 26.79], [3.29, 6.05, 26.32], [5.28, 7.41, 26.21], [7.15, 4.78, 48.77], [5.32, 8.94, 48.1], [1.27, 9.02, 48.18], [7.09, 9.94, 49.17], [1.34, 1.93, 46.61], [7.17, 0.33, 46.95], [7.21, 5.93, 46.68], [5.37, 1.99, 46.62], [7.15, 9.87, 44.68], [1.41, 8.48, 44.59], [5.21, 8.49, 44.61], [7.13, 4.64, 44.62], [5.21, 1.98, 42.59], [7.15, 5.83, 42.58], [7.15, 0.61, 42.58], [1.43, 1.99, 42.57], [7.17, 4.61, 40.53], [5.24, 8.46, 40.52], [1.41, 8.48, 40.53], [7.13, 9.86, 40.52], [1.38, 1.98, 38.48], [7.15, 0.58, 38.48], [7.15, 5.86, 38.48], [5.26, 1.99, 38.47], [7.17, 9.86, 36.43], [1.41, 8.46, 36.42], [5.23, 8.48, 36.42], [7.13, 4.61, 36.42], [5.21, 1.98, 34.38], [7.15, 5.83, 34.37], [7.15, 0.61, 34.37], [1.43, 1.99, 34.37], [7.17, 4.61, 32.33], [5.24, 8.46, 32.32], [1.41, 8.48, 32.32], [7.13, 9.86, 32.31], [1.42, 2.04, 30.24], [7.17, 0.66, 30.34], [7.17, 5.84, 30.26], [5.25, 2.0, 30.26], [7.2, 9.94, 28.3], [1.34, 8.38, 28.16], [5.28, 8.57, 28.3], [7.09, 4.54, 28.24], [5.47, 2.23, 25.91], [3.62, 1.12, 26.76], [7.11, 0.52, 26.16], [1.5, 1.92, 26.05]], "relaxed_positions_A": [[0.94, 0.41, 6.83], [4.83, 2.4, 6.94], [5.27, 5.27, 7.95], [3.7, 9.78, 7.55], [3.8, 7.31, 8.24], [6.05, 0.28, 7.77], [5.72, 3.52, 8.03], [1.97, 10.09, 8.04], [2.19, 2.6, 7.3], [0.02, 6.22, 8.47], [7.55, 3.46, 7.98], [1.31, 8.5, 8.61], [1.93, 0.83, 9.41], [5.3, 2.92, 9.7], [2.4, 5.77, 9.67], [5.89, 7.61, 9.73], [6.22, 10.44, 10.58], [7.56, 5.06, 10.89], [0.02, 2.29, 10.87], [4.98, 5.15, 11.04], [5.53, 8.81, 11.05], [1.67, 5.25, 11.24], [1.2, 8.9, 11.24], [3.81, 1.31, 11.25], [3.76, 8.92, 11.25], [2.44, 3.67, 11.68], [2.03, 6.48, 12.53], [6.31, 8.31, 12.63], [1.34, 0.73, 12.67], [5.62, 2.57, 12.76], [5.21, 5.36, 13.7], [3.91, 0.06, 13.96], [3.83, 7.77, 14.02], [6.45, 0.15, 14.07], [5.97, 3.74, 14.11], [2.14, 0.24, 14.23], [2.62, 3.82, 14.27], [0.0, 6.7, 14.31], [0.08, 3.91, 14.38], [1.38, 9.12, 14.63], [1.79, 1.41, 15.57], [5.17, 3.25, 15.67], [2.49, 6.16, 15.71], [5.86, 8.0, 15.81], [6.27, 0.29, 16.75], [7.57, 5.49, 17.0], [7.65, 2.7, 17.07], [5.03, 5.58, 17.11], [5.51, 9.17, 17.15], [1.69, 5.67, 17.27], [1.21, 9.25, 17.31], [3.82, 1.64, 17.36], [3.74, 9.34, 17.42], [2.44, 4.05, 17.68], [2.03, 6.84, 18.62], [6.31, 8.68, 18.72], [1.34, 1.09, 18.75], [5.62, 2.93, 18.85], [5.23, 5.75, 19.79], [3.87, 0.5, 20.11], [3.92, 8.13, 20.14], [6.44, 0.54, 20.07], [6.0, 4.13, 20.18], [2.09, 0.48, 20.3], [2.69, 4.3, 20.27], [0.05, 7.07, 20.4], [0.1, 4.34, 20.34], [1.55, 9.25, 20.42], [1.51, 1.18, 21.86], [5.28, 3.7, 21.79], [2.51, 6.65, 22.12], [6.11, 8.45, 22.14], [5.99, 0.8, 22.5], [0.1, 5.54, 23.49], [7.51, 2.84, 23.13], [5.31, 6.07, 23.23], [5.7, 9.76, 23.36], [1.9, 5.5, 23.42], [1.53, 9.19, 23.28], [3.72, 2.0, 23.21], [3.94, 9.83, 23.62], [2.12, 3.92, 22.64], [3.32, 5.21, 24.67], [7.05, 9.91, 24.69], [3.33, 10.04, 48.79], [1.49, 3.7, 48.12], [5.1, 3.77, 48.19], [3.27, 4.7, 49.19], [5.17, 7.18, 46.63], [3.35, 5.59, 46.97], [3.39, 0.69, 46.7], [1.54, 7.24, 46.64], [3.33, 4.63, 44.69], [5.24, 3.24, 44.61], [1.39, 3.24, 44.62], [3.31, 9.9, 44.64], [1.39, 7.24, 42.6], [3.32, 0.59, 42.59], [3.33, 5.87, 42.59], [5.26, 7.24, 42.59], [3.35, 9.86, 40.55], [1.41, 3.21, 40.54], [5.24, 3.24, 40.54], [3.3, 4.61, 40.53], [5.22, 7.24, 38.5], [3.32, 5.84, 38.49], [3.33, 0.62, 38.49], [1.43, 7.24, 38.48], [3.35, 4.62, 36.45], [5.24, 3.21, 36.44], [1.41, 3.24, 36.44], [3.3, 9.86, 36.43], [1.39, 7.24, 34.39], [3.32, 0.59, 34.39], [3.33, 5.87, 34.39], [5.26, 7.24, 34.38], [3.35, 9.86, 32.34], [1.41, 3.21, 32.33], [5.24, 3.24, 32.34], [3.3, 4.61, 32.33], [5.22, 7.22, 30.3], [3.32, 5.83, 30.27], [3.32, 0.63, 30.31], [1.44, 7.24, 30.26], [3.36, 4.61, 28.23], [5.18, 3.09, 28.11], [1.44, 3.22, 28.13], [3.29, 9.86, 28.28], [1.46, 7.48, 26.02], [7.29, 6.32, 26.77], [3.29, 6.05, 26.31], [5.29, 7.41, 26.19], [7.16, 4.79, 48.79], [5.32, 8.95, 48.12], [1.28, 9.02, 48.19], [7.1, 9.95, 49.19], [1.35, 1.94, 46.63], [7.17, 0.34, 46.97], [7.21, 5.94, 46.7], [5.37, 1.99, 46.64], [7.15, 9.88, 44.69], [1.41, 8.49, 44.61], [5.22, 8.49, 44.62], [7.14, 4.65, 44.64], [5.22, 1.99, 42.6], [7.15, 5.84, 42.59], [7.15, 0.62, 42.59], [1.43, 1.99, 42.59], [7.18, 4.62, 40.55], [5.24, 8.46, 40.54], [1.41, 8.49, 40.54], [7.13, 9.86, 40.53], [1.39, 1.99, 38.5], [7.15, 0.59, 38.49], [7.15, 5.87, 38.49], [5.26, 1.99, 38.48], [7.18, 9.86, 36.45], [1.41, 8.46, 36.44], [5.24, 8.49, 36.44], [7.13, 4.61, 36.43], [5.22, 1.99, 34.39], [7.15, 5.84, 34.39], [7.15, 0.62, 34.39], [1.43, 1.99, 34.38], [7.18, 4.62, 32.34], [5.24, 8.46, 32.33], [1.41, 8.49, 32.34], [7.13, 9.86, 32.33], [1.41, 2.04, 30.26], [7.16, 0.67, 30.35], [7.17, 5.84, 30.28], [5.25, 2.02, 30.26], [7.2, 9.93, 28.31], [1.36, 8.43, 28.2], [5.28, 8.55, 28.3], [7.1, 4.55, 28.24], [5.47, 2.22, 25.93], [3.62, 1.13, 26.78], [7.11, 0.51, 26.17], [1.5, 1.92, 26.03]], "largest_force_eV_per_A": 0.076}, "notes_on_the_results": {"warnings": ["Ba₂TiO₄'s bare levels, and so the dipole, are those of its partly filled plane, and may be far from a real surface's. So may the line-up, where the crystals hardly bond.", "The joined cell has rearranged, moving an atom of O in Ba₂TiO₄ by 2.4 Å, and another search could end elsewhere.", "Alone, the slab of Ba₂TiO₄ has rearranged, moving an atom of Ba by 1.3 Å. Its bare levels are that slab's, and the work is measured against it."]}, "run_times": ["structure search with the learned potential PET-MAD and D3 (180 atoms): 416 s on 16 vCPUs (AMD EPYC).", "r²SCAN+rVV10 potentials and edges of a bulk crystal in our DFT code, 2 runs (8 to 28 atoms): 7 to 15 s each on 16 vCPUs (AMD EPYC).", "HSE06 band edges of a bulk crystal in our DFT code (28 atoms): 9 s on 60 vCPUs (AMD EPYC).", "HSE06 band edges of a bulk crystal in our DFT code (8 atoms): 14 s on 16 vCPUs (AMD EPYC).", "r²SCAN+rVV10 relaxation of a slab in our DFT code, 3 runs (84 to 180 atoms): 82 to 998 s each on 16 vCPUs (AMD EPYC).", "r²SCAN+rVV10 single point of a slab in our DFT code, 3 runs (84 to 180 atoms): 48 to 1,125 s each on 16 vCPUs (AMD EPYC, Intel Xeon)."]}